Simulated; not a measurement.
{"property": "segregation of a dopant, solute or vacancy to a planar fault", "host": "SiC", "host_structure": "4H", "fault": "single Shockley stacking fault (3,1) on (0 0 0 1)", "guest": "In on a site of Si, at a charge of −1", "series": ["Guests on sites of Si at the single Shockley stacking fault (3,1) on (0 0 0 1) in 4H-SiC"], "definition": "A segregation energy is that of the cell with the guest at a site, less that with it at the reference, 14.2 Å from the fault's middle. A negative one means that the fault binds the guest. The fault's numbers are Zhdanov's, counted towards the Si face. The cell has a uniform background of opposite charge, and no free carriers. The record is for this charge alone, which needn't be the stable one. The fault is polar: in r²SCAN an electron's potential energy steps by −0.009 eV across it, as the height rises towards the cation face. So a negative guest lies 0.009 eV higher anywhere below the fault, until free carriers screen the step. Its energies are shifted to count from the crystal on the other side, with the repeated cell's own field taken out. Every method takes r²SCAN's step, so they agree more than they otherwise would. The perfect crystal has two unlike sites, and the reference is the lower, which is hexagonal. Far from the fault the cubic one lies 0.035 eV higher in r²SCAN, and that much of such a site's energy isn't the fault's doing.", "method": "r²SCAN in VASP 6.6.1, with plane waves and PAW, in a fixed periodic cell of 288 sites, in which the faults lie 30 Å apart and the guest 10.7 Å from its images. The learned potential PET-MAD, which knows no charge, relaxed 24 starts, with the guest or its neighbours pushed off each site. r²SCAN relaxed every atom, from each ideal site, shaken and without symmetry. It took the PAW files C, Si and In_d, and our own optimiser moved the atoms. Any Bader charges are critic2's, on VASP's grid, and any moments are within the PAW spheres. The plane waves had a cutoff of 500 eV, with Gaussian smearing of 0.01 eV, and energies are taken to zero width. The k-mesh was 2×2×1, shifted off Γ. Each final structure was run with and without spin, unless it had closed shells and a gap of over 0.4 eV, and the lower state kept. HSE06 and PBEsol repeated the main sites as single points on r²SCAN's structures, at 500 and 500 eV. The structures were scaled by 1.001 for PBEsol, which brings the pure host to that functional's own volume. HSE06 began from r²SCAN's spin, at the one k-point (¼, ¼, ¼) and with a coarser grid for the orbitals, and its energies add r²SCAN's change from those to its own mesh and grid. There is no spin–orbit coupling, and no vibration or temperature. Neighbours are listed out to 2.30 Å, or to 1.22 times the nearest one's distance if that is more. The clean fault's and the perfect crystal's values are from smaller cells, with their own meshes and cutoffs. VASP's warning BRMIX is harmless where it comes from starting a charged cell with neutral atoms' densities.", "known_errors": "No segregation energy has been checked against a measurement. Wider or longer cells moved ten guests' energies by 0.003 eV (3%) on average, and at most by 0.019. A search with about three times the starts, and harder shakes, changed one of 32 cases drawn at random by over 0.01 eV: an interstitial H, by 0.08. None of those guests had a lone pair. Any checks and tests that are quoted were made in another program, our DFT code, on like cells. On 33 cases in semiconductors, the two programs' segregation energies differed on average by 0.005 eV (2%) in r²SCAN and 0.004 (2%) in HSE06, and at most by 0.04 of 1.5 eV.", "segregation_energy_on_the_site_nearest_the_fault's_middle_eV": {"r2SCAN": 0.026, "HSE06": 0.024, "PBEsol": 0.023}, "agreement": "The methods agree on the sign. They span 0.003, or 12% of their mean size.", "lowest_site_near_the_fault": {"height_ang": 1.57, "segregation_energy_eV": {"r2SCAN": -0.068, "HSE06": -0.072, "PBEsol": -0.067}}, "sites": [{"height_ang": -0.95, "segregation_energy_eV": {"r2SCAN": 0.026, "HSE06": 0.024, "PBEsol": 0.023}, "r2SCAN": {"without_the_guest": {"stacking": "cubic", "neighbours_ang": "3 C at 1.883, 1 C at 1.888"}, "neighbours_ang": "3 C at 2.119, 1 C at 2.131", "move_off_the_site_ang": 0.01, "bader_charge_e": 1.2, "gap_on_a_mesh_that_misses_the_band_edges_eV": 2.49}}, {"height_ang": 1.57, "segregation_energy_eV": {"r2SCAN": -0.068, "HSE06": -0.072, "PBEsol": -0.067}, "r2SCAN": {"without_the_guest": {"stacking": "hexagonal", "neighbours_ang": "3 C at 1.884, 1 C at 1.893"}, "neighbours_ang": "3 C at 2.121, 1 C at 2.132", "move_off_the_site_ang": 0.0, "bader_charge_e": 1.2, "gap_on_a_mesh_that_misses_the_band_edges_eV": 2.5}}, {"height_ang": -3.47, "segregation_energy_eV": {"r2SCAN": 0.048}, "r2SCAN": {"without_the_guest": {"stacking": "cubic", "neighbours_ang": "3 C at 1.882, 1 C at 1.888"}, "neighbours_ang": "4 C at 2.127", "move_off_the_site_ang": 0.02, "bader_charge_e": 1.2, "gap_on_a_mesh_that_misses_the_band_edges_eV": 2.44}}, {"height_ang": 4.09, "segregation_energy_eV": {"r2SCAN": -0.052}, "r2SCAN": {"without_the_guest": {"stacking": "hexagonal", "neighbours_ang": "3 C at 1.884, 1 C at 1.893"}, "neighbours_ang": "4 C at 2.128", "move_off_the_site_ang": 0.01, "bader_charge_e": 1.2, "gap_on_a_mesh_that_misses_the_band_edges_eV": 2.4}}, {"height_ang": -13.54, "segregation_energy_eV": {"r2SCAN": 0.044}, "r2SCAN": {"without_the_guest": {"stacking": "cubic", "neighbours_ang": "3 C at 1.882, 1 C at 1.888"}, "neighbours_ang": "4 C at 2.126", "move_off_the_site_ang": 0.02, "bader_charge_e": 1.2, "gap_on_a_mesh_that_misses_the_band_edges_eV": 2.13}}, {"height_ang": 14.16, "role": "the reference", "stands_at_eV": 0.0, "r2SCAN": {"without_the_guest": {"stacking": "hexagonal", "neighbours_ang": "3 C at 1.885, 1 C at 1.894"}, "neighbours_ang": "3 C at 2.121, 1 C at 2.131", "move_off_the_site_ang": 0.01, "bader_charge_e": 1.2, "gap_on_a_mesh_that_misses_the_band_edges_eV": 2.11}}], "clean_fault_r2SCAN": {"energy_mJ_per_m2": 15.1, "expansion_along_the_normal_ang": 0.001, "volume_for_each_site_ang3": 10.32}, "perfect_crystal_r2SCAN": {"space_group": "P6_3mc (186)", "unstrained_cell_to_which_the_indices_refer": {"a_ang": 3.076, "b_ang": 3.076, "c_ang": 10.071, "alpha": 90.0, "beta": 90.0, "gamma": 120.0}, "bulk_modulus_at_fixed_shape_and_sites_GPa": 228, "unstrained_gap_on_its_own_denser_mesh_eV": 2.61}, "structures_r2SCAN": {"about": "The atoms are those nearest the guest, in Å from it, with z along the fault's normal.", "cell_ang": [[9.228, -5.328, 0.0], [0.0, 10.655, 0.0], [-1.538, -0.888, 30.214]], "at_a_height_of_-0.95_ang": ["In 0.000 0.000 0.000", "C -1.729 -0.998 -0.711", "C 0.000 1.996 -0.711", "C 1.728 -0.999 -0.712", "C 0.000 0.001 2.131", "Si 1.536 2.701 -0.019", "Si 3.107 -0.021 -0.019", "Si -1.572 -2.681 -0.019", "Si 1.571 -2.681 -0.019", "Si -3.108 -0.021 -0.019", "Si -1.536 2.701 -0.019", "Si -1.542 0.891 2.555", "Si 0.000 -1.780 2.555", "Si 1.542 0.891 2.555", "Si -0.001 1.812 -2.535", "Si 1.569 -0.907 -2.535", "Si -1.571 -0.907 -2.535"], "at_the_reference": ["In 0.000 0.000 0.000", "C 1.728 0.998 -0.719", "C 0.000 -1.996 -0.719", "C -1.728 0.998 -0.718", "C 0.000 0.000 2.131", "Si 1.575 2.679 -0.021", "Si 3.107 0.025 -0.021", "Si -1.532 -2.703 -0.021", "Si 1.532 -2.703 -0.020", "Si -3.107 0.025 -0.021", "Si -1.575 2.679 -0.021", "Si 1.541 0.890 2.555", "Si 0.000 -1.780 2.555", "Si -1.541 0.890 2.555", "Si 1.569 0.906 -2.541", "Si -0.001 -1.813 -2.541", "Si -1.570 0.906 -2.541"]}, "run_times": ["r²SCAN relaxation of the perfect crystal, in VASP (8 atoms): 614 s on 16 vCPUs (AMD EPYC).", "r²SCAN relaxation of a fault, with single points of it and of the perfect crystal, in VASP, 2 runs (24 to 40 atoms): 473 to 1,213 s each on 32 vCPUs (AMD EPYC).", "a search of a guest's sites and forms on the learned potential PET-MAD (288 atoms): 117 s on 16 vCPUs (Intel Xeon).", "r²SCAN runs of the wide cell without a guest, in VASP, 2 runs (288 atoms): 1,021 to 6,084 s each on 32 vCPUs (AMD EPYC).", "r²SCAN relaxation and single point of a guest at one site, in VASP, 6 runs (288 atoms): 5,115 to 7,722 s each on 32 vCPUs (AMD EPYC).", "HSE06 single points on r²SCAN's structures, in VASP, 3 runs (288 atoms): 2,888 to 3,294 s each on 32 vCPUs (AMD EPYC).", "PBEsol search for the perfect crystal's volume, in VASP (8 atoms): 41 s on 16 vCPUs (AMD EPYC).", "PBEsol single points on r²SCAN's structures, in VASP, 3 runs (288 atoms): 439 to 617 s each on 32 vCPUs (AMD EPYC)."]}